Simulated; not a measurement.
{"formula": "Fr3AuSi4", "space_group": "Pmmn", "property": "Bader charges", "method": {"name": "r²SCAN, with Bader's analysis of the density", "program": "our DFT code", "known_error": "In our tests on over 100 crystals, our DFT code's and VASP's mean charges of an element differed by 0.01 e in the median, and by about 0.3 e at most, in perchlorates, where our DFT code's match a calculation with all the electrons."}, "notes": ["A Bader charge is not an oxidation state: in a salt it's usually smaller, and in an alloy it also counts how the atoms share the space.", "Our own script averages the atoms' charges, and gives any maximum of the density on a bond between two like atoms of a non-metal or metalloid to those atoms.", "The values leave out spin–orbit coupling.", "The remaining notes are on the crystal's structure and ground state.", "Nearly all the compounds of Fr from which the hull is built are copies of like elements' compounds, so a missing competing phase is likelier than usual.", "In an intermetallic compound, boride, carbide or silicide of a transition metal, the gap in r²SCAN can be too wide as well as too narrow."], "structure": {"origin_choice": 2, "cell": {"a": 7.43, "b": 13.386, "c": 5.971}, "sites": [["Fr", "2a", 0.25, 0.25, 0.0749], ["Fr", "4e", 0.25, 0.0191, 0.6476], ["Au", "2b", 0.25, 0.75, 0.7932], ["Si", "4e", 0.25, 0.6546, 0.1593], ["Si", "4f", 0.5793, 0.25, 0.5755]], "relaxed_in": "r²SCAN", "starting_structure": "a guess, made by putting other elements into another crystal's structure, with its cell estimated from like compounds, by learned potentials and a fit to DFT's volumes"}, "values": {"mean_charges_e": {"Fr": 0.74, "Au": -0.96, "Si": -0.31}, "mean_basin_volumes_Å3": {"Fr": 46.1, "Au": 31.2, "Si": 31.5}}, "ground_state": {"method": "r²SCAN", "program": "our DFT code", "energy_above_hull_meV_per_atom": 0, "magnetic_order": "none"}, "run_times": {"this_property": ["Our DFT code, r²SCAN single point with Bader charges (16 atoms, 105 k-points): 21 s on 16 vCPUs (Intel Xeon)."]}}